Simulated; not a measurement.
{"film": "amorphous In–Ga–Zn oxide (In:Ga:Zn = 2:1:2)", "defect": "one added O", "series": "Added O atoms in amorphous In–Ga–Zn oxide (In:Ga:Zn = 2:1:2), from site to site", "method": "Plane-wave PAW DFT in our DFT code, at the one k-point (¼, ¼, ¼) and at the film's own fixed lattice. r²SCAN found the structures, with the middle of a smooth cutoff at 330 eV in the searches and then at 540 eV. HSE06, DD-PBE0 and HISS are single points at those structures, at 510 eV. DD-PBE0 has 1/ε∞ = 0.265 of exact exchange, by the film's calculated ε∞, and HISS is a double range-separated hybrid. An even number of electrons was relaxed without spin, and then tested for a lower magnetic state in r²SCAN, but in the hybrids only at a peroxide's saddles with a narrow gap. \"HSE06, relaxed\" is no single point, but has each structure converged again in HSE06. At each charge DFT relaxed starting structures about the site. Where a first round of those gave a form of the wanted sort, with an even number of electrons, a learned potential proposed more. The lowest form of that sort was taken, which needn't be the lowest in the cell. Where hops were searched, it then settled, step by step, into any lower minimum that it reaches with its charge kept, either over less than 0.2 eV or, if that minimum is no hop away, by a way no higher than its lowest hop. The film wasn't annealed about it. At −2 the added O is an oxide ion like the rest, and is taken to be the one that is left over when all O are matched to the perfect film's sites by the least movement. At 0 two O are bonded, as a peroxide. The first starts lay within about 3.5 Å of the chosen O, and were followed wherever they relaxed to. The charge −1, which has one hole within 4.2 Å of the added O, was searched from their forms. A single hole counts as trapped if two atoms have at least 0.45 of its spin in r²SCAN, by Hirshfeld's moments. r²SCAN tends to spread a hole, and to distort the film too little about it. It may find none where a hybrid would, and the hybrids' single points may bind one too weakly. That, or a missed form, would make the correlation energy U too low. So a hole was also relaxed in HSE06 directly, with the metals pushed back from one O near the defect, and the spin set there. It began from r²SCAN's lowest minimum, or from the form with no hole, and r²SCAN's starts may include its result. In \"HSE06, relaxed\", levels and comparisons between sites take the lower of the two forms, unless that hole went over 4.2 Å away. Where it's over 0.1 eV the lower, those comparisons leave out the other methods' values that involve this charge, as a film's means always do. They leave out those values in every method where HSE06's hole didn't stay at the defect, and r²SCAN's lies over 0.2 eV above one that spread or went elsewhere. A hop moves the defect by over 1.5 Å, or changes which anions are bonded to each other. It keeps its charge all the way, and in r²SCAN has a barrier back of at least 0.15 eV. Ways on which the charge leaves for a band weren't aimed at, and don't count. An oxide ion often moves by pushing on the next, so any O within 3 Å of it may make that move. But where the spare's own place moves no more than 1.5 Å, it's called a rearrangement, and isn't ranked among the ion's hops. A peroxide's paths were searched without spin, so a lower one on which its two holes part would be missed. A hop's barrier is r²SCAN's highest saddle over the start, with no zero-point energy or correction for images. Where it has several, those within 0.1 eV of that one were tested too, and some lower ones, as where its prefactor is large. So was every saddle at which a peroxide's bond is over 1.6 Å long, or shared with a third O, as the hybrids raise those. Its rate adds the waiting time over any of them that lengthens the wait by a quarter or more in some method. An untested one may still be the slowest. A rate is along that one way, and counts no time in any minimum but the start. A hop's end may fall further. A single hop may be undone, so these aren't the activation energies of diffusion. Climbing-image nudged elastic bands (NEBs) ran towards the likeliest neighbouring minima. A saddle was sought at each hump, and any that converged was relaxed down both sides, until saddles, or NEBs with no hump, joined the two ends, or a few rounds had run. The lowest hops found are given, with each sort of end in turn. Rates are from harmonic transition-state theory with quantum modes and no thermal expansion, times Skodje and Truhlar's tunnelling factor for a parabolic barrier. A prefactor is one saddle's rate divided by exp(−barrier/kT), so it includes the zero-point energy, which the barrier leaves out. Every method's rate has r²SCAN's prefactor, in which any other mode within 15 cm⁻¹ of zero counts as 15. The modes are the whole cell's, at the lower cutoff. Structures and charges are r²SCAN's. A way that was still unjoined after a few rounds of NEBs was dropped, unless those put it under every joined hop, in which case more were run. In, Ga and Zn count as bonded to O, F or N within 2.65, 2.35 and 2.5 Å, and to Cl within 0.35 more. Two anions are bonded within 2.1 Å, or 2.3 with Cl. A metal's count of O leaves out an added O₂. Its bond to O is broken or made if it passes that length by 0.15 Å on both sides.", "film's_making": "The film is modelled by 7 cubic, periodic and stoichiometric cells of 161 atoms, with no surface and no hydrogen of their own. A learned potential cooled each from a melt, at 10 K/ps from 1,900 to 700 K, at no pressure. 1 more of this film's cells was dropped for beginning to crystallise. r²SCAN relaxed the cells to zero pressure, though a cube keeps a shear stress of about 1 GPa, and aged them: it put a vacancy (neutral, and +2) or a proton at each O, or a hydride beside each metal atom, relaxed, undid that and relaxed again, and kept any form that was over 0.04 eV lower with no O–O or metal–metal bond. A wider search can still find lower ones. A sputtered or ALD film isn't made so, and its structure may differ.", "known_errors": "At 14 sites of seven such defects in two compositions, r²SCAN's search was repeated with about twice the starts and paths. Two, of F and Cl in an O's place, found lower starts and hadn't ended. Of the others' 14 lowest barriers, eight stayed within 0.05 eV, and six fell, by 3 to 23%, so a lower hop is often missed. Converged again in cells four times as large, in r²SCAN at the lower cutoff, 13 barriers moved by 0.06 eV (root mean square; 4% of their mean), and one of them by about 20%. Another, which moves 26 atoms, didn't converge there. At the same structures, 94 r²SCAN barriers, none of them O₂'s, differed in VASP by 0.05 eV (root mean square; 4% of their mean), and the oxide ion's by 9%. Against the RPA at the same structures, 131 barriers of F, Cl, N₂ and the oxide ion differed by 8% in r²SCAN, 4% in HSE06, 5% in DD-PBE0 and 14% in HISS (root mean squares, over their mean of 1.3 eV). But 31 of a peroxide were on average 5% under the RPA's in r²SCAN, and 28% over it in HSE06, 33% in DD-PBE0 and 55% in HISS. These defects' prefactors weren't tested, and nor was the harmonic approximation.", "lab_check": "We know of no measured barrier or rate that is surely this defect's, so these values are unchecked.", "cell": {"atoms": "In28 Ga14 Zn28 O91", "side_Å": 12.74, "film's_density_g/cm³": 6.03}, "site": "cell 1, site 93, an O that was chosen at random, apart from its cell's others", "charges": [{"charge": "−2", "start": {"it_is": "an oxide ion", "its_anions": [{"atom": "O", "its_metals_(and_how_many_O_each_has)": "Ga at 1.98 Å (5 O), In at 2.09 Å (6 O), In at 2.28 Å (6 O), In at 2.32 Å (7 O)", "Bader_charge_e": -1.3}]}, "other_charges'_lowest_forms,_with_electrons_at_the_conduction_edge": {"0": {"away_Å": 2.5, "over_this_start,_with_that_move_but_no_barrier_eV": {"r²SCAN": 1.45, "HSE06": 1.82, "DD-PBE0": 2.55, "HISS": 2.69, "HSE06, relaxed": 1.89}}, "−1": {"away_Å": 0.1, "over_this_start,_with_that_move_but_no_barrier_eV": {"r²SCAN": 0.86, "HSE06": 1.49, "DD-PBE0": 1.89, "HISS": 2.09, "HSE06, relaxed": 1.31}}}, "search": "22 relaxations at neighbouring places, 17 NEBs and 16 saddles, some of which may be the same", "hops": [{"hop": "the spare oxide ion moves on", "the_spare's_place_moves,_whichever_O_takes_it,_by_Å": 1.88, "saddles_on_the_way": 2, "film's_change": {"furthest_move": "O by 1.88 Å", "move_over_0.5_Å": "6 O", "bonds_broken": "6 In–O, 1 Ga–O and 2 Zn–O", "bonds_made": "1 In–O, 1 Ga–O and 3 Zn–O"}, "saddle": {"its_unstable_mode_moves_most": "O", "moving_O's_metals": "Ga at 1.89 Å (5 O), In at 2.07 Å (6 O), In at 2.35 Å (6 O), In at 2.48 Å (6 O)", "atoms_within_3.5_Å_of_the_moving_O_xyz": "O 0.00 0.00 0.00; Ga 0.47 -0.59 1.74; In -0.84 1.43 -1.23; In 2.03 -0.15 -1.18; O 0.15 -0.27 -2.41; In -0.61 -1.99 -1.36; O 1.92 -1.45 0.63; O 1.03 1.21 2.28; O -1.29 -0.99 2.30; O -0.98 2.91 0.48; Ga -0.26 2.49 2.09; O -0.66 -3.19 0.38; O -2.69 -1.49 -1.42; O 0.68 2.92 -1.68; O -3.04 1.29 -0.97; O 3.19 1.34 -0.01", "imaginary_wavenumber_cm⁻¹": 39}, "end": {"it_is": "an oxide ion", "its_anions": [{"atom": "O", "its_metals_(and_how_many_O_each_has)": "Ga at 1.91 Å (5 O), In at 2.07 Å (6 O), In at 2.24 Å (6 O)", "Bader_charge_e": -1.31}]}, "end_over_the_start_eV": {"r²SCAN": 0.34, "HSE06": 0.25, "DD-PBE0": 0.25, "HISS": 0.24, "HSE06, relaxed": 0.25}, "barrier_eV": {"r²SCAN": 0.6, "HSE06": 0.58, "DD-PBE0": 0.59, "HISS": 0.62, "HSE06, relaxed": 0.54}, "barrier's_range_across_methods": {"eV": 0.08, "percent_of_their_mean": 13}, "zero-point_change_eV": -0.02, "rates": {"100 °C": {"prefactor_THz": 6.9, "log10_of_the_rate_per_second": {"r²SCAN": 4.7, "HSE06": 5.0, "DD-PBE0": 4.9, "HISS": 4.5, "HSE06, relaxed": 5.5}, "range_in_decades": 1.1}, "250 °C": {"prefactor_THz": 6.5, "log10_of_the_rate_per_second": {"r²SCAN": 7.0, "HSE06": 7.2, "DD-PBE0": 7.2, "HISS": 6.9, "HSE06, relaxed": 7.6}, "range_in_decades": 0.8}, "400 °C": {"prefactor_THz": 6.4, "log10_of_the_rate_per_second": {"r²SCAN": 8.3, "HSE06": 8.5, "DD-PBE0": 8.4, "HISS": 8.2, "HSE06, relaxed": 8.8}, "range_in_decades": 0.6}}}, {"hop": "the spare oxide ion moves on", "the_spare's_place_moves,_whichever_O_takes_it,_by_Å": 3.37, "saddles_on_the_way": 1, "film's_change": {"furthest_move": "O by 1.95 Å", "move_over_0.5_Å": "5 O, 1 In and 1 Zn", "bonds_broken": "6 In–O and 1 Zn–O", "bonds_made": "1 In–O and 3 Zn–O"}, "saddle": {"its_unstable_mode_moves_most": "O", "moving_O's_metals": "Ga at 1.83 Å (5 O), Zn at 1.96 Å (4 O), In at 2.05 Å (5 O)", "atoms_within_3.5_Å_of_the_moving_O_xyz": "O 0.00 0.00 0.00; Ga 0.80 1.28 -1.04; Zn -0.24 -0.05 1.94; In -1.34 -1.42 -0.63; O -1.82 -1.06 1.41; O 1.75 1.73 0.61; O -0.74 1.41 -2.25; O -0.51 -1.72 -2.51; Zn -2.18 2.16 0.48; O 1.92 0.45 -2.43; O 3.01 -1.08 -0.09; Ga 3.20 0.55 0.79; O -0.47 1.49 3.11", "imaginary_wavenumber_cm⁻¹": 86}, "end": {"it_is": "an oxide ion", "its_anions": [{"atom": "O", "its_metals_(and_how_many_O_each_has)": "Ga at 1.91 Å (5 O), In at 2.03 Å (5 O), Zn at 2.12 Å (5 O)", "Bader_charge_e": -1.28}]}, "end_over_the_start_eV": {"r²SCAN": 0.64, "HSE06": 0.66, "DD-PBE0": 0.67, "HISS": 0.85, "HSE06, relaxed": 0.65}, "barrier_eV": {"r²SCAN": 0.86, "HSE06": 0.86, "DD-PBE0": 0.86, "HISS": 0.88, "HSE06, relaxed": 0.86}, "barrier's_range_across_methods": {"eV": 0.03, "percent_of_their_mean": 3}, "zero-point_change_eV": 0.0, "rates": {"100 °C": {"prefactor_THz": 1.5, "log10_of_the_rate_per_second": {"r²SCAN": 0.6, "HSE06": 0.6, "DD-PBE0": 0.6, "HISS": 0.2, "HSE06, relaxed": 0.5}, "range_in_decades": 0.4}, "250 °C": {"prefactor_THz": 1.6, "log10_of_the_rate_per_second": {"r²SCAN": 3.9, "HSE06": 3.9, "DD-PBE0": 3.9, "HISS": 3.7, "HSE06, relaxed": 3.9}, "range_in_decades": 0.3}, "400 °C": {"prefactor_THz": 1.6, "log10_of_the_rate_per_second": {"r²SCAN": 5.8, "HSE06": 5.8, "DD-PBE0": 5.8, "HISS": 5.6, "HSE06, relaxed": 5.8}, "range_in_decades": 0.2}}, "notes": ["In HISS there is little or no barrier back, so the end wouldn't last."]}], "barriers_of_the_other_hops_that_were_found,_in_r²SCAN_at_the_lower_cutoff_eV": [1.57, 1.64, 2.14, 2.36]}, {"charge": "0", "start": {"it_is": "a peroxide ion", "bonds": ["O–O at 1.474 Å"], "its_anions": [{"atom": "O", "its_metals_(and_how_many_O_each_has)": "Zn at 2.10 Å (4 O), In at 2.20 Å (6 O), In at 2.23 Å (6 O)", "Bader_charge_e": -0.74}, {"atom": "O", "its_metals_(and_how_many_O_each_has)": "In at 2.30 Å (6 O), In at 2.41 Å (7 O), In at 2.44 Å (6 O)", "Bader_charge_e": -0.68}]}, "other_charges'_lowest_forms,_with_electrons_at_the_conduction_edge": {"−1": {"away_Å": 2.5, "over_this_start,_with_that_move_but_no_barrier_eV": {"r²SCAN": -0.59, "HSE06": -0.34, "DD-PBE0": -0.66, "HISS": -0.6, "HSE06, relaxed": -0.58}}, "−2": {"away_Å": 2.5, "over_this_start,_with_that_move_but_no_barrier_eV": {"r²SCAN": -1.45, "HSE06": -1.82, "DD-PBE0": -2.55, "HISS": -2.69, "HSE06, relaxed": -1.89}}}, "search": "36 relaxations at neighbouring places, 16 NEBs and 19 saddles, some of which may be the same", "hops": [{"hop": "the O–O bond passes to another pair of O", "saddles_on_the_way": 2, "film's_change": {"furthest_move": "O by 1.20 Å", "move_over_0.5_Å": "3 O", "bonds_broken": "1 In–O and 1 Zn–O", "bonds_made": "1 Ga–O and 1 Zn–O"}, "saddle": {"its_unstable_mode_moves_most": "O", "bonds": ["O–O at 1.799 Å"], "its_anions": [{"atom": "O", "its_metals_(and_how_many_O_each_has)": "Zn at 2.21 Å (5 O), In at 2.23 Å (6 O), In at 2.24 Å (6 O)", "Bader_charge_e": -0.92}, {"atom": "O", "its_metals_(and_how_many_O_each_has)": "In at 2.23 Å (6 O), In at 2.27 Å (6 O), In at 2.28 Å (6 O)", "Bader_charge_e": -0.72}], "moving_O's_metals": "In at 2.23 Å (6 O), In at 2.27 Å (6 O), In at 2.28 Å (6 O)", "atoms_within_3.5_Å_of_the_moving_O_xyz": "O 0.00 0.00 0.00; O -0.49 1.57 0.73; O 0.45 -2.01 -0.40; In -1.51 -0.21 1.63; In -0.31 0.88 -2.06; In 1.72 1.43 0.41; O 3.00 -0.14 -0.22; O 1.40 2.12 -1.70; O -2.22 0.06 -2.16; O -2.70 -1.65 0.57; O 0.73 -0.64 -3.12; In 2.51 -2.19 -0.06; Zn 0.35 -2.38 -2.34; In -1.16 -3.19 0.29; O 1.57 -0.84 2.92; O -0.88 -2.40 2.29", "imaginary_wavenumber_cm⁻¹": 227}, "end": {"it_is": "a peroxide ion", "bonds": ["O–O at 1.515 Å"], "its_anions": [{"atom": "O", "its_metals_(and_how_many_O_each_has)": "Zn at 2.16 Å (5 O), In at 2.17 Å (6 O)", "Bader_charge_e": -0.69}, {"atom": "O", "its_metals_(and_how_many_O_each_has)": "In at 2.13 Å (5 O), In at 2.24 Å (6 O), In at 2.41 Å (6 O)", "Bader_charge_e": -0.72}]}, "end_over_the_start_eV": {"r²SCAN": 0.46, "HSE06": 0.25, "DD-PBE0": 0.23, "HISS": 0.02, "HSE06, relaxed": 0.2}, "barrier_eV": {"r²SCAN": 0.81, "HSE06": 1.02, "DD-PBE0": 1.04, "HISS": 1.11, "HSE06, relaxed": 1.05}, "barrier's_range_across_methods": {"eV": 0.3, "percent_of_their_mean": 30}, "zero-point_change_eV": 0.0, "rates": {"100 °C": {"prefactor_THz": 2.8, "log10_of_the_rate_per_second": {"r²SCAN": 1.5, "HSE06": -1.4, "DD-PBE0": -1.6, "HISS": -2.6, "HSE06, relaxed": -1.8}, "range_in_decades": 4.1}, "250 °C": {"prefactor_THz": 2.9, "log10_of_the_rate_per_second": {"r²SCAN": 4.6, "HSE06": 2.6, "DD-PBE0": 2.4, "HISS": 1.7, "HSE06, relaxed": 2.3}, "range_in_decades": 2.9}, "400 °C": {"prefactor_THz": 2.9, "log10_of_the_rate_per_second": {"r²SCAN": 6.4, "HSE06": 4.8, "DD-PBE0": 4.7, "HISS": 4.1, "HSE06, relaxed": 4.6}, "range_in_decades": 2.2}}}], "barriers_of_the_other_hops_that_were_found,_in_r²SCAN_at_the_lower_cutoff_eV": [0.9, 1.45, 1.55, 1.83, 1.85], "notes": ["r²SCAN's search also met a minimum 0.19 eV under the start, with the defect 3.9 Å away and 9 of the atoms moved by over 0.5 Å.", "In r²SCAN, HSE06, DD-PBE0, HISS and relaxed HSE06, another charge's lowest form lies under the top of every hop that was found, so it may sooner change its charge in a film that has free electrons. Doing so in place may take more."]}], "note_on_the_runs": "A run of rough relaxations has up to four, with the time of all and the steps of the longest.", "run_times": ["rough r²SCAN relaxations of a search, in our DFT code, 15 runs (162 atoms): 332 to 2,522 s each on 4 vCPUs (AMD EPYC, Intel Xeon).", "rough r²SCAN bands, with their saddles and descents, in our DFT code, 33 runs (162 atoms): 247 to 7,334 s each on 4 vCPUs (AMD EPYC, Intel Xeon).", "r²SCAN saddle search and single point, in our DFT code, 3 runs (162 atoms): 405 to 572 s each on 8 vCPUs (Intel Xeon).", "single points in HSE06, DD-PBE0, HISS, with the search for lower states, in our DFT code, 6 runs (162 atoms): 40 to 68 s each on one H100.", "HSE06 saddle search and single point, in our DFT code, 3 runs (162 atoms): 30 to 76 s each on one H100.", "r²SCAN relaxation and single point, in our DFT code, 3 runs (162 atoms): 212 to 485 s each on 8 vCPUs (AMD EPYC, Intel Xeon).", "HSE06 relaxation and single point, in our DFT code, 3 runs (162 atoms): 26 to 34 s each on one H100.", "the whole cell's rough r²SCAN force constants, by finite differences, in our DFT code, 5 runs (162 atoms): 163 to 201 s each on one H100."]}